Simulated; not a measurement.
{"material": "I-42m Cu₂CdGeTe₄(001) on Pm-3m BaZrO₃(100)", "family": "junctions of semiconductors and insulators", "design": {"substrate": "BaZrO3", "film": "Cu2CdGeTe4", "fit": 1}, "method": "One abrupt interface between two stoichiometric slabs in vacuum, at 0 K, with the film strained to the substrate. Indices are on the axes of each space group's standard setting. Each crystal was relaxed beforehand in r²SCAN+rVV10 in VASP. The learned potential PET-MAD ranked its faces and endings, and with D3 chose the arrangement, and but for magnetic metals and some other magnets set the film's thinning and inner displacements and each slab's far face, which DFT holds as they are. r²SCAN+rVV10 in our DFT code (PAW, 480 eV, dipole correction) relaxed up to 6 Å on each side of the interface, and the same atoms of each slab alone, for up to three pairs of endings. The values are those of the pair with the highest work of separation less the cost of its two cuts, which is the potential's less what the bare slabs gain in DFT. Band edges are those of the unstrained bulk crystals in HSE06, plus any spin–orbit shift from r²SCAN in VASP, lined up by the atoms' potentials in each slab's middle, and followed to the interface along any field there.", "check_against_measurements": {"summary": "The valence offsets were compared with published measurements on 103 pairs, whatever face was measured, and the conduction offsets on 40, many of them derived from measured gaps. They were 0.91 and 0.93 eV off (root mean square). Half of the valence offsets were within 0.38 eV, but 19 missed by over 1 eV, and the worst by 3.9 eV. Sorted afterwards, those with a face that is said to be made neutral by a partly filled plane, or with a warning of a field, did no better than predicting no change, and those with a gap of over 6 eV were about 1.2 eV off. The work and the dipole are unchecked. About a fifth of the library was added after this comparison: most of its magnets, ordered alloys and semimetals, every crystal of over 24 atoms, and those with Pr, Nd or a noble gas.", "properties": {"valence offset": {"bar": "missed, with a mean error in a change of 0.92 eV, against a bar of 0.35 and 1.76 for predicting no change", "least_change_taken_as_resolved": "0.95 eV"}, "conduction offset": {"bar": "missed, with a mean error in a change of 0.70 eV, against a bar of 0.35 and 1.42 for predicting no change", "least_change_taken_as_resolved": "0.95 eV"}}}, "warnings": ["Spin–orbit coupling may close or invert Cu₂CdGeTe₄'s gap, which these edges don't allow for, so they may be out by a few tenths of an eV.", "Nothing tests how far the two crystals would react in time, or whether this interface could be grown. Other faces, endings or oxygen contents can give very different values."], "caution": "Some of these results are doubtful; see the notes after them.", "substrate": {"formula": "BaZrO3", "space_group": "Pm-3m", "lattice_lengths_A": [4.195, 4.195, 4.195], "face": "(100)", "cells_in_the_ending": 1, "outer_planes_before_relaxing": "ZrO₂, BaO at 2.1 Å", "on_the_relaxed_bare_face": "each element's outermost atom lies at a depth of 0.0 Å for O, 0.0 Å for Zr and 1.9 Å for Ba", "hse06_gap_eV": 4.68, "r2scan_rvv10_gap_without_spin_orbit_coupling_eV": 3.74, "spin_orbit_coupling_included": true, "bare_ionisation_energy_eV": 6.45, "bare_electron_affinity_eV": 1.77}, "film": {"formula": "Cu2CdGeTe4", "space_group": "I-42m", "lattice_lengths_A": [6.153, 6.153, 11.938], "face": "(001)", "cells_in_the_ending": 1, "outer_planes_before_relaxing": "Cu, Te₂ at 1.3 Å, CdGe at 3.0 Å (the cut goes through a plane of Cu₂, and leaves it partly filled, with Cu)", "on_the_relaxed_bare_face": "each element's outermost atom lies at a depth of 0.0 Å for Cu, 0.1 Å for Te, 1.7 Å for Cd and 1.8 Å for Ge", "note": "The lattice lengths are the unstrained crystal's, and the bare levels the strained film's.", "hse06_gap_eV": 0.53, "r2scan_rvv10_gap_without_spin_orbit_coupling_eV": 0.16, "spin_orbit_coupling_included": true, "bare_ionisation_energy_eV": 4.75, "bare_electron_affinity_eV": 4.23}, "fit": "1 cell of Cu₂CdGeTe₄(001) on 2 of BaZrO₃(100), with [100] along [011], in 35.2 Å² and 82 atoms; the film is strained by −3.6% and −3.6% in the plane and +4.8% along its normal", "values": {"valence_offset_eV": 2.08, "conduction_offset_eV": -2.07, "work_of_separation_J_per_m2": 0.82, "shortest_distance_across_A": 1.93, "interface_dipole_eV": 0.39, "alignment": "straddling (type I), with the lower conduction edge in Cu₂CdGeTe₄ and the higher valence edge in Cu₂CdGeTe₄"}, "standard_errors": {"work_of_separation_J_per_m2": 0.01, "valence_offset_eV": 0.02, "conduction_offset_eV": 0.02, "interface_dipole_eV": 0.81, "shortest_distance_across_A": 0.01}, "definitions": {"valence_offset_eV": "The film's valence edge less the substrate's.", "conduction_offset_eV": "The film's conduction edge less the substrate's.", "work_of_separation_J_per_m2": "The energy to part the interface into two relaxed slabs, with the film still strained.", "shortest_distance_across_A": "The shortest distance between an atom of the substrate and one of the film.", "interface_dipole_eV": "How far joining raises the film's levels against the substrate's, from where a common vacuum level puts them.", "standard_errors": "Rough allowances for tied endings, a field in a slab, charge in r²SCAN's bands or a semimetal's gap on the k-mesh. They aren't statistical, and leave out the method's own error."}, "search": ["the learned potential PET-MAD, with D3's dispersion, relaxed 32 placings of 2 pairs of endings, and has a work of separation of 0.86 J/m² for this one", "BaZrO₃ ends, before relaxing and in one cell of its face, in ZrO₂, BaO at 2.1 Å", "Cu₂CdGeTe₄ ends, before relaxing and in one cell of its face, in Cu, Te₂ at 1.3 Å, CdGe at 3.0 Å (the cut goes through a plane of Cu₂, and leaves it partly filled, with Cu)"], "other_endings": ["in the same DFT with BaZrO₃ ending in BaO, ZrO₂ at 2.1 Å, which ranks 0.02 J/m² behind: valence offset +2.04 eV, conduction offset −2.11 eV, dipole +2.02 eV and work of separation 0.80 J/m², with a bare ionisation energy of 4.78 eV for BaZrO₃ and Cu–O nearest across (its joined cell's furthest atom, of Cu, moved 0.31 Å; less sure, for a rearranged bare slab)", "another pair of endings ties with the first, in this ranking or in the potential's alone, so its values could have come first"], "bonding": "shortest distance across 1.93 Å (Cu–O, the film's atom first); contacts within 1.17 times their covalent radii and 0.7 Å of both atoms' shortest: Cu–O 2.8 per nm² at 1.93 Å, Te–Zr 5.7 per nm² at 3.19 Å", "structure": {"cell_A": [[4.195, 4.195, 0.0], [-4.195, 4.195, 0.0], [0.0, 0.0, 57.6]], "symbols": "Ba O Zr O O Ba O Zr O O Ba O Zr O O Ba O Zr O O Ba O Zr O O Ba O Zr O O Ba O Zr O O Ba O Zr O O Ba O Zr O O Ba O Zr O O Cu Te Te Cd Ge Te Te Cu Cu Te Te Cd Ge Te Te Cu Cu Te Te Cd Ge Te Te Cu Cu Te Te Cd Ge Te Te Cu", "substrate_atoms": 50, "positions_from_the_learned_potential_A": [[-4.19, 4.2, 6.9], [2.09, 2.09, 6.75], [-2.1, 6.29, 8.79], [-0.0, 2.09, 8.82], [-2.1, 4.19, 8.82], [0.0, 8.39, 10.97], [-2.1, 6.29, 10.94], [2.1, 2.1, 13.03], [0.0, 2.1, 13.03], [-2.1, 4.19, 13.03], [0.0, 0.0, 15.13], [2.1, 2.1, 15.13], [2.1, 2.1, 17.23], [0.0, 2.1, 17.23], [-2.1, 4.19, 17.23], [0.0, 0.0, 19.32], [2.1, 2.1, 19.32], [-2.1, 6.29, 21.41], [0.0, 2.11, 21.42], [-2.11, 4.19, 21.36], [-4.18, 4.19, 23.56], [-2.06, 6.2, 23.52], [2.09, 2.15, 25.53], [0.0, 2.1, 25.41], [-2.1, 4.19, 25.61], [0.01, 4.2, 6.9], [2.09, 6.29, 6.75], [-2.1, 2.1, 8.79], [-0.0, 6.29, 8.82], [2.1, 4.19, 8.82], [0.0, 4.19, 10.97], [2.1, 6.29, 10.94], [2.1, 6.29, 13.03], [0.0, 6.29, 13.03], [2.1, 4.19, 13.03], [0.0, 4.19, 15.13], [2.1, 6.29, 15.13], [2.1, 6.29, 17.23], [0.0, 6.29, 17.23], [2.1, 4.19, 17.23], [0.0, 4.19, 19.32], [2.1, 6.29, 19.32], [-2.1, 2.1, 21.41], [0.0, 6.28, 21.38], [2.11, 4.19, 21.45], [-0.02, 4.2, 23.56], [-2.13, 2.19, 23.52], [2.1, 6.24, 25.54], [0.0, 6.29, 25.51], [2.1, 4.19, 25.38], [2.12, 4.18, 50.85], [-0.27, 4.37, 50.79], [-3.88, 3.98, 50.78], [0.01, 2.08, 49.18], [0.01, 6.27, 49.03], [-2.01, 6.29, 47.37], [2.04, 6.27, 47.38], [-2.09, 4.18, 45.96], [2.1, 4.18, 45.96], [0.01, 0.09, 44.54], [0.01, 4.07, 44.54], [0.02, 6.28, 42.83], [0.01, 2.08, 42.83], [-1.97, 2.08, 41.13], [2.0, 2.08, 41.13], [2.11, 4.18, 39.7], [-2.09, 4.18, 39.71], [0.01, 4.29, 38.28], [0.01, 8.26, 38.28], [0.02, 2.08, 36.58], [0.01, 6.28, 36.58], [-1.97, 6.28, 34.87], [2.0, 6.28, 34.88], [-2.09, 4.18, 33.45], [2.1, 4.18, 33.45], [0.01, 0.12, 32.03], [0.0, 4.06, 32.03], [0.01, 6.29, 30.37], [0.02, 2.09, 30.3], [2.19, 6.14, 28.68], [2.03, 2.24, 28.68], [-2.09, 4.18, 27.54]], "relaxed_positions_A": [[-4.19, 4.2, 6.9], [2.09, 2.09, 6.75], [-2.1, 6.29, 8.79], [-0.0, 2.09, 8.82], [-2.1, 4.19, 8.82], [0.0, 8.39, 10.97], [-2.1, 6.29, 10.94], [2.1, 2.1, 13.03], [0.0, 2.1, 13.03], [-2.1, 4.19, 13.03], [0.0, 0.0, 15.13], [2.1, 2.1, 15.13], [2.1, 2.1, 17.23], [0.0, 2.1, 17.23], [-2.1, 4.19, 17.23], [0.0, 0.0, 19.32], [2.1, 2.1, 19.32], [-2.1, 6.29, 21.41], [0.0, 2.11, 21.42], [-2.11, 4.19, 21.36], [-4.17, 4.19, 23.56], [-2.06, 6.18, 23.52], [2.09, 2.15, 25.52], [0.0, 2.1, 25.44], [-2.09, 4.19, 25.66], [0.01, 4.2, 6.9], [2.09, 6.29, 6.75], [-2.1, 2.1, 8.79], [-0.0, 6.29, 8.82], [2.1, 4.19, 8.82], [0.0, 4.19, 10.97], [2.1, 6.29, 10.94], [2.1, 6.29, 13.03], [0.0, 6.29, 13.03], [2.1, 4.19, 13.03], [0.0, 4.19, 15.13], [2.1, 6.29, 15.13], [2.1, 6.29, 17.23], [0.0, 6.29, 17.23], [2.1, 4.19, 17.23], [0.0, 4.19, 19.32], [2.1, 6.29, 19.32], [-2.1, 2.1, 21.41], [0.0, 6.28, 21.39], [2.11, 4.19, 21.46], [-0.02, 4.2, 23.56], [-2.13, 2.21, 23.52], [2.1, 6.24, 25.52], [0.0, 6.29, 25.55], [2.1, 4.19, 25.37], [2.12, 4.19, 50.88], [-0.27, 4.38, 50.82], [-3.88, 3.99, 50.81], [0.01, 2.09, 49.21], [0.01, 6.28, 49.06], [-2.01, 6.3, 47.4], [2.03, 6.28, 47.41], [-2.09, 4.19, 45.99], [2.1, 4.19, 45.99], [0.01, 0.1, 44.57], [0.01, 4.08, 44.57], [0.02, 6.29, 42.86], [0.01, 2.09, 42.86], [-1.97, 2.09, 41.16], [2.0, 2.09, 41.16], [2.1, 4.19, 39.73], [-2.09, 4.19, 39.74], [0.01, 4.3, 38.31], [0.01, 8.27, 38.31], [0.02, 2.09, 36.61], [0.01, 6.29, 36.61], [-1.97, 6.29, 34.9], [2.0, 6.29, 34.91], [-2.09, 4.19, 33.48], [2.1, 4.19, 33.48], [0.01, 0.11, 32.08], [0.0, 4.07, 32.08], [0.01, 6.29, 30.4], [0.01, 2.09, 30.37], [2.2, 6.15, 28.71], [2.01, 2.24, 28.71], [-2.09, 4.19, 27.59]], "largest_force_eV_per_A": 0.008}, "notes_on_the_results": {"known_limit": "Our DFT code often warns that a k-mesh, which is shifted off Γ, lacks the crystal's symmetry. For 107 bulk crystals with that warning, the HSE06 gaps were within 0.1 eV of VASP's. Its effect on the slabs is untested. ", "warnings": ["Cu₂CdGeTe₄'s bare levels, and so the dipole, are those of its partly filled plane, and may be far from a real surface's. So may the line-up, where the crystals hardly bond.", "Alone, the slab of Cu₂CdGeTe₄ has rearranged, moving an atom of Cu by 1.4 Å. Its bare levels are that slab's, and the work is measured against it."]}, "run_times": ["structure search with the learned potential PET-MAD and D3 (82 atoms): 262 s on 16 vCPUs (AMD EPYC).", "r²SCAN+rVV10 potentials and edges of a bulk crystal in our DFT code, 2 runs (5 to 8 atoms): 5 to 7 s each on 16 vCPUs (AMD EPYC).", "HSE06 band edges of a bulk crystal in our DFT code, 2 runs (5 to 8 atoms): 5 to 37 s each on 16 vCPUs (AMD EPYC).", "r²SCAN+rVV10 relaxation of a slab in our DFT code, 5 runs (32 to 82 atoms): 33 to 894 s each on 16 vCPUs (AMD EPYC, Intel Xeon).", "r²SCAN+rVV10 single point of a slab in our DFT code, 5 runs (32 to 82 atoms): 24 to 332 s each on 16 vCPUs (AMD EPYC, Intel Xeon)."]}